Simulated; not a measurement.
{"series": "Adsorption of the hydrogen halides on Ir(111), with a quarter layer of O in fcc hollows (2×2)", "what_changes": "the halogen", "about": "These values are gathered from the members' own records, and the series may have further members that aren't given here. A pair of members is compared in the methods that have both. The methods disagree on it if two put it in opposite orders, each by more than any stated margin, and it's otherwise too close to tell if one is within that margin. Signs are counted likewise. A percentage is null where the mean size is within the margin. Agreement between methods doesn't show that they're right.", "quantities": [{"quantity": "adsorption energy, in eV", "methods_and_checks": ["Plane-wave PAW DFT, with one adsorbate in a periodic slab's cell. A learned potential proposed the poses, r²SCAN+rVV10 relaxed the best, and the other functionals took its lowest structure, which they relaxed again on metals and left as it was elsewhere, so another form may be lower in them. Each value is for the lowest structure found in which the adsorbate stays whole, counted from the clean slab and the free adsorbate, and is negative for binding. A member that reacted in every start, or in effect in its lowest structure, is missing. Reactions weren't searched for and no barrier was calculated, so a member with no remark on a lower product may be only metastable too. Members can also differ in their cell, as each one's coverage shows, and unlike surfaces in their slab's thickness and in how fully they're ended."], "members": [{"member": "HF", "note": "1.0 per nm²; F partly bonded to the surface's Ir at 2.57 Å, hydrogen-bonded; the search also met a lower product of a reaction, at -0.53 eV in r²SCAN+rVV10; its class is unchecked against measurements", "r²SCAN+rVV10": -0.39, "rev-vdW-DF2": -0.26, "vdW-DF2": -0.27}, {"member": "HCl", "note": "1.0 per nm²; Cl bonded to the surface's Ir at 2.54 Å, hydrogen-bonded; the search also met a lower product of a reaction, at -1.39 eV in r²SCAN+rVV10; its class is unchecked against measurements", "r²SCAN+rVV10": -0.63, "rev-vdW-DF2": -0.5, "vdW-DF2": -0.3, "RPBE": -0.06}, {"member": "HBr", "note": "1.0 per nm²; Br bonded to the surface's Ir at 2.62 Å, hydrogen-bonded; the search also met a lower product of a reaction, at -1.44 eV in r²SCAN+rVV10; its class is unchecked against measurements", "r²SCAN+rVV10": -0.76, "vdW-DF2": -0.36, "RPBE": -0.03}, {"member": "HI", "note": "1.0 per nm²; I bonded to the surface's Ir at 2.68 Å, hydrogen-bonded; the search also met a lower product of a reaction, at -2.21 eV in r²SCAN+rVV10; its class is unchecked against measurements", "r²SCAN+rVV10": -1.02, "rev-vdW-DF2": -0.88, "vdW-DF2": -0.5, "RPBE": -0.2}], "agreement": {"margin": 0.05, "all methods": {"on_each_member's_sign": {"agree": 3, "disagree": 0, "too_close_to_tell": 1}, "on_each_pair's_order": {"agree": 4, "disagree": 0, "too_close_to_tell": 2}}, "vdW-DF2 against r²SCAN+rVV10": {"on_each_member's_sign": {"agree": 4, "disagree": 0}, "on_each_pair's_order": {"agree": 5, "disagree": 0, "too_close_to_tell": 1}, "mean_difference": 0.343, "mean_absolute_difference_as_percent_of_the_mean_size": 48.9, "mean_absolute_difference_in_changes_between_members_as_percent_of_their_mean_size": 62.9}, "rev-vdW-DF2 against r²SCAN+rVV10": {"on_each_member's_sign": {"agree": 3, "disagree": 0}, "on_each_pair's_order": {"agree": 3, "disagree": 0}, "mean_difference": 0.133, "mean_absolute_difference_as_percent_of_the_mean_size": 19.6, "mean_absolute_difference_in_changes_between_members_as_percent_of_their_mean_size": 1.6}, "RPBE against r²SCAN+rVV10": {"on_each_member's_sign": {"agree": 2, "disagree": 0, "too_close_to_tell": 1}, "on_each_pair's_order": {"agree": 2, "disagree": 0, "too_close_to_tell": 1}, "mean_difference": 0.707, "mean_absolute_difference_as_percent_of_the_mean_size": 88.0, "mean_absolute_difference_in_changes_between_members_as_percent_of_their_mean_size": 64.1}}}]}